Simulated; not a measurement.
{"material": "R-3m BaTiF₆(01-12) on P6₃/m AcBr₃(11-20)", "family": "junctions of semiconductors and insulators", "design": {"substrate": "AcBr3", "film": "BaTiF6", "fit": 1}, "method": "One abrupt interface between two stoichiometric slabs in vacuum, at 0 K, with the film strained to the substrate. Indices are on the axes of each space group's standard setting. Each crystal was relaxed beforehand in r²SCAN+rVV10 in VASP. The learned potential PET-MAD ranked its faces and endings, and with D3 chose the arrangement, and but for magnetic metals and some other magnets set the film's thinning and inner displacements and each slab's far face, which DFT holds as they are. r²SCAN+rVV10 in our DFT code (PAW, 480 eV, dipole correction) relaxed up to 6 Å on each side of the interface, and the same atoms of each slab alone, for up to three pairs of endings. The values are those of the pair with the highest work of separation less the cost of its two cuts, which is the potential's less what the bare slabs gain in DFT. Band edges are those of the unstrained bulk crystals in HSE06, plus any spin–orbit shift from r²SCAN in VASP, lined up by the atoms' potentials in each slab's middle, and followed to the interface along any field there.", "check_against_measurements": {"summary": "The valence offsets were compared with published measurements on 103 pairs, whatever face was measured, and the conduction offsets on 40, many of them derived from measured gaps. They were 0.91 and 0.93 eV off (root mean square). Half of the valence offsets were within 0.38 eV, but 19 missed by over 1 eV, and the worst by 3.9 eV. Sorted afterwards, those with a face that is said to be made neutral by a partly filled plane, or with a warning of a field, did no better than predicting no change, and those with a gap of over 6 eV were about 1.2 eV off. The work and the dipole are unchecked. About a fifth of the library was added after this comparison: most of its magnets, ordered alloys and semimetals, every crystal of over 24 atoms, and those with Pr, Nd or a noble gas.", "properties": {"valence offset": {"bar": "missed, with a mean error in a change of 0.92 eV, against a bar of 0.35 and 1.76 for predicting no change", "least_change_taken_as_resolved": "0.95 eV"}, "conduction offset": {"bar": "missed, with a mean error in a change of 0.70 eV, against a bar of 0.35 and 1.42 for predicting no change", "least_change_taken_as_resolved": "0.95 eV"}}}, "warnings": ["Nothing tests how far the two crystals would react in time, or whether this interface could be grown. Other faces, endings or oxygen contents can give very different values."], "caution": "Some of these results are doubtful; see the notes after them.", "substrate": {"formula": "AcBr3", "space_group": "P6_3/m", "lattice_lengths_A": [8.083, 8.083, 4.706], "face": "(11-20)", "cells_in_the_ending": 1, "outer_planes_before_relaxing": "Br, Br at 0.9 Å, Br at 1.3 Å, Ac₂ at 2.2 Å (the cut goes through a plane of Br₂, and leaves it partly filled, with Br)", "on_the_relaxed_bare_face": "each element's outermost atom lies at a depth of 0.0 Å for Br and 2.0 Å for Ac", "hse06_gap_eV": 4.93, "r2scan_rvv10_gap_without_spin_orbit_coupling_eV": 4.54, "spin_orbit_coupling_included": true, "bare_ionisation_energy_eV": 7.73, "bare_electron_affinity_eV": 2.8}, "film": {"formula": "BaTiF6", "space_group": "R-3m", "lattice_lengths_A": [7.346, 7.346, 7.177], "face": "(01-12)", "cells_in_the_ending": 1, "outer_planes_before_relaxing": "F, F₂ at 1.1 Å, BaTi at 1.7 Å, F₂ at 2.3 Å", "on_the_relaxed_bare_face": "each element's outermost atom lies at a depth of 0.0 Å for F, 1.5 Å for Ti and 1.9 Å for Ba", "note": "The lattice lengths are the unstrained crystal's, and the bare levels the strained film's.", "hse06_gap_eV": 6.64, "r2scan_rvv10_gap_without_spin_orbit_coupling_eV": 4.98, "spin_orbit_coupling_included": true, "bare_ionisation_energy_eV": 10.3, "bare_electron_affinity_eV": 3.67}, "fit": "2 cells of BaTiF₆(01-12) on 1 of AcBr₃(11-20), with [01-1-1] along [0001], in 65.9 Å² and 136 atoms; the film is strained by −3.4% and −4.7% in the plane and +3.5% along its normal", "values": {"valence_offset_eV": -3.16, "conduction_offset_eV": -1.45, "work_of_separation_J_per_m2": 0.33, "shortest_distance_across_A": 2.51, "interface_dipole_eV": -0.59, "alignment": "staggered (type II), with the lower conduction edge in BaTiF₆ and the higher valence edge in AcBr₃"}, "standard_errors": {}, "definitions": {"valence_offset_eV": "The film's valence edge less the substrate's.", "conduction_offset_eV": "The film's conduction edge less the substrate's.", "work_of_separation_J_per_m2": "The energy to part the interface into two relaxed slabs, with the film still strained.", "shortest_distance_across_A": "The shortest distance between an atom of the substrate and one of the film.", "interface_dipole_eV": "How far joining raises the film's levels against the substrate's, from where a common vacuum level puts them."}, "search": ["the learned potential PET-MAD, with D3's dispersion, relaxed 32 placings, and has a work of separation of 0.55 J/m² for this one", "AcBr₃ ends, before relaxing and in one cell of its face, in Br, Br at 0.9 Å, Br at 1.3 Å, Ac₂ at 2.2 Å (the cut goes through a plane of Br₂, and leaves it partly filled, with Br)", "BaTiF₆ ends, before relaxing and in one cell of its face, in F, F₂ at 1.1 Å, BaTi at 1.7 Å, F₂ at 2.3 Å"], "other_endings": [], "bonding": "shortest distance across 2.51 Å (F–Ac, the film's atom first); contacts within 1.17 times their covalent radii and 0.7 Å of both atoms' shortest: F–Ac 3.0 per nm² at 2.51–3.03 Å, Ba–Br 4.6 per nm² at 3.19–3.62 Å", "structure": {"cell_A": [[4.706, 0.0, 0.0], [0.0, 14.0, 0.0], [0.0, 0.0, 53.76]], "symbols": "Br Br Br Ac Ac Br Br Br Br Br Br Ac Ac Br Br Br Br Br Br Ac Ac Br Br Br Br Br Br Ac Ac Br Br Br Br Br Br Ac Ac Br Br Br F F F Ba Ti F F F F F F Ba Ti F F F F F F Ba Ti F F F F F F Ba Ti F F F F F F Ba Ti F F F F F F Ba Ti F F F F F F Ba Ti F F F F F F Ba Ti F F F F F F Ba Ti F F F F F F Ba Ti F F F F F F Ba Ti F F F F F F Ba Ti F F F", "substrate_atoms": 40, "positions_from_the_learned_potential_A": [[1.18, 11.72, 6.71], [3.53, 0.61, 7.44], [3.53, 4.12, 7.79], [1.17, 2.32, 8.89], [3.53, 11.74, 8.81], [1.18, 9.63, 9.55], [1.18, 13.39, 10.18], [1.18, 4.97, 10.62], [3.53, 1.98, 11.0], [3.53, 7.62, 11.45], [3.53, 11.34, 11.97], [1.18, 9.33, 12.76], [3.53, 4.67, 12.76], [1.18, 2.68, 13.61], [1.18, 6.4, 14.06], [1.18, 11.93, 14.65], [3.53, 9.08, 14.91], [3.53, 0.6, 15.5], [3.53, 4.32, 15.95], [1.18, 2.33, 16.8], [3.53, 11.67, 16.8], [1.18, 9.68, 17.65], [1.18, 13.4, 18.1], [1.18, 4.92, 18.69], [3.53, 2.08, 18.95], [3.53, 7.6, 19.54], [3.53, 11.33, 19.99], [1.18, 9.33, 20.84], [3.53, 4.67, 20.84], [1.19, 2.75, 21.66], [1.18, 6.39, 22.13], [1.18, 11.91, 22.59], [3.52, 8.98, 22.94], [3.56, 0.79, 23.38], [3.57, 4.47, 24.08], [1.24, 2.49, 24.95], [3.53, 11.62, 24.81], [1.12, 9.62, 25.77], [1.22, 13.4, 25.75], [3.59, 1.5, 26.83], [3.3, 8.29, 47.05], [0.6, 6.85, 46.12], [0.59, 2.74, 46.13], [1.92, 4.79, 45.12], [4.28, 8.29, 45.56], [3.1, 2.54, 44.72], [3.11, 7.04, 44.72], [4.24, 4.79, 43.71], [0.43, 8.3, 43.84], [1.49, 3.53, 42.68], [1.48, 6.06, 42.69], [2.75, 8.29, 42.22], [0.32, 4.79, 41.99], [3.84, 6.06, 41.36], [3.85, 3.53, 41.36], [0.29, 8.3, 40.54], [1.14, 4.79, 40.32], [2.24, 7.05, 39.47], [2.25, 2.53, 39.47], [3.39, 4.79, 38.81], [1.04, 8.29, 38.81], [4.55, 2.54, 38.16], [4.55, 7.05, 38.16], [0.94, 4.8, 37.3], [1.79, 8.29, 37.09], [2.89, 3.55, 36.24], [2.9, 6.03, 36.24], [4.04, 8.29, 35.58], [1.69, 4.79, 35.58], [0.49, 6.04, 34.93], [0.49, 3.55, 34.92], [1.59, 8.3, 34.07], [2.44, 4.79, 33.86], [3.65, 7.12, 32.97], [3.64, 2.54, 33.1], [4.61, 4.81, 32.29], [2.34, 8.3, 32.37], [1.35, 2.72, 31.76], [1.39, 6.84, 31.64], [1.27, 4.51, 29.75], [3.11, 8.42, 30.64], [3.45, 3.39, 29.18], [3.59, 5.96, 29.61], [0.54, 8.39, 29.15], [2.6, 4.89, 28.44], [1.65, 6.41, 27.92], [1.52, 3.68, 27.25], [3.76, 5.02, 27.09], [3.3, 1.29, 47.05], [0.6, 13.85, 46.12], [0.59, 9.74, 46.13], [1.92, 11.79, 45.12], [4.28, 1.29, 45.56], [3.1, 9.54, 44.72], [3.11, 0.04, 44.72], [4.24, 11.79, 43.71], [0.43, 1.3, 43.84], [1.49, 10.53, 42.68], [1.48, 13.06, 42.69], [2.75, 1.29, 42.22], [0.32, 11.79, 41.99], [3.84, 13.06, 41.36], [3.85, 10.53, 41.36], [0.29, 1.3, 40.54], [1.14, 11.79, 40.32], [2.24, 0.05, 39.47], [2.25, 9.53, 39.47], [3.39, 11.79, 38.81], [1.04, 1.29, 38.81], [4.55, 9.54, 38.16], [4.55, 0.05, 38.16], [0.94, 11.8, 37.3], [1.79, 1.29, 37.09], [2.89, 10.55, 36.24], [2.9, 13.03, 36.24], [4.04, 1.29, 35.58], [1.69, 11.79, 35.58], [0.49, 13.04, 34.93], [0.49, 10.55, 34.92], [1.59, 1.3, 34.07], [2.44, 11.79, 33.86], [3.57, 0.0, 33.02], [3.43, 9.64, 32.95], [0.14, 11.81, 32.35], [2.44, 1.31, 32.43], [1.0, 9.38, 31.68], [1.25, 0.15, 31.61], [2.51, 11.7, 30.86], [3.32, 1.42, 30.78], [4.66, 10.87, 29.67], [4.19, 13.3, 29.58], [0.94, 1.64, 29.29], [3.14, 11.86, 29.09], [1.84, 13.06, 28.68], [2.43, 10.17, 28.66], [3.69, 11.86, 27.26]], "relaxed_positions_A": [[1.18, 11.72, 6.71], [3.53, 0.61, 7.44], [3.53, 4.12, 7.79], [1.17, 2.32, 8.89], [3.53, 11.74, 8.81], [1.18, 9.63, 9.55], [1.18, 13.39, 10.18], [1.18, 4.97, 10.62], [3.53, 1.98, 11.0], [3.53, 7.62, 11.45], [3.53, 11.34, 11.97], [1.18, 9.33, 12.76], [3.53, 4.67, 12.76], [1.18, 2.68, 13.61], [1.18, 6.4, 14.06], [1.18, 11.93, 14.65], [3.53, 9.08, 14.91], [3.53, 0.6, 15.5], [3.53, 4.32, 15.95], [1.18, 2.33, 16.8], [3.53, 11.67, 16.8], [1.18, 9.68, 17.65], [1.18, 13.4, 18.1], [1.18, 4.92, 18.69], [3.53, 2.08, 18.95], [3.53, 7.6, 19.54], [3.53, 11.33, 19.99], [1.18, 9.33, 20.84], [3.53, 4.67, 20.84], [1.19, 2.71, 21.68], [1.18, 6.38, 22.14], [1.18, 11.87, 22.68], [3.52, 9.02, 22.99], [3.56, 0.62, 23.42], [3.56, 4.35, 24.14], [1.23, 2.32, 24.82], [3.54, 11.6, 24.84], [1.11, 9.67, 25.9], [1.2, 13.37, 25.89], [3.6, 1.68, 26.85], [3.26, 8.3, 47.08], [0.56, 6.86, 46.15], [0.55, 2.76, 46.16], [1.88, 4.81, 45.15], [4.24, 8.31, 45.59], [3.06, 2.56, 44.75], [3.07, 7.05, 44.75], [4.2, 4.8, 43.74], [0.39, 8.31, 43.87], [1.45, 3.54, 42.71], [1.44, 6.07, 42.71], [2.71, 8.31, 42.25], [0.28, 4.81, 42.01], [3.8, 6.07, 41.39], [3.81, 3.54, 41.39], [0.25, 8.31, 40.57], [1.1, 4.8, 40.35], [2.2, 7.06, 39.5], [2.21, 2.55, 39.5], [3.35, 4.81, 38.84], [1.0, 8.31, 38.84], [4.51, 2.55, 38.19], [4.51, 7.06, 38.19], [0.9, 4.81, 37.33], [1.75, 8.3, 37.12], [2.85, 3.56, 36.27], [2.86, 6.05, 36.27], [4.0, 8.31, 35.61], [1.65, 4.81, 35.61], [0.45, 6.05, 34.96], [0.45, 3.56, 34.95], [1.55, 8.31, 34.1], [2.4, 4.8, 33.88], [3.64, 7.15, 33.03], [3.6, 2.56, 33.16], [4.44, 4.83, 32.12], [2.3, 8.29, 32.39], [1.29, 2.72, 31.82], [1.41, 6.78, 31.73], [1.4, 4.56, 29.92], [3.08, 8.44, 30.7], [3.61, 3.51, 29.32], [3.68, 6.03, 29.76], [0.38, 8.45, 29.08], [2.67, 4.96, 28.53], [1.75, 6.53, 28.11], [1.61, 3.8, 27.43], [3.88, 5.23, 27.26], [3.26, 1.3, 47.08], [0.56, 13.86, 46.15], [0.55, 9.76, 46.16], [1.88, 11.81, 45.15], [4.24, 1.31, 45.59], [3.06, 9.56, 44.75], [3.07, 0.05, 44.75], [4.2, 11.8, 43.74], [0.39, 1.31, 43.87], [1.45, 10.54, 42.71], [1.44, 13.07, 42.71], [2.71, 1.31, 42.25], [0.28, 11.81, 42.01], [3.8, 13.07, 41.39], [3.81, 10.54, 41.39], [0.25, 1.31, 40.57], [1.1, 11.8, 40.35], [2.2, 0.06, 39.5], [2.21, 9.55, 39.5], [3.35, 11.81, 38.84], [1.0, 1.31, 38.84], [4.51, 9.55, 38.19], [4.51, 0.06, 38.19], [0.9, 11.81, 37.33], [1.75, 1.3, 37.12], [2.85, 10.56, 36.27], [2.86, 13.05, 36.27], [4.0, 1.31, 35.61], [1.65, 11.81, 35.61], [0.45, 13.05, 34.96], [0.45, 10.56, 34.95], [1.55, 1.31, 34.1], [2.4, 11.8, 33.88], [3.53, 0.02, 33.05], [3.38, 9.66, 33.0], [0.11, 11.8, 32.35], [2.4, 1.34, 32.45], [0.94, 9.34, 31.7], [1.23, 0.15, 31.63], [2.5, 11.7, 30.94], [3.3, 1.48, 30.82], [4.66, 10.95, 29.73], [4.09, 13.36, 29.62], [0.93, 1.67, 29.3], [3.09, 11.88, 29.14], [1.74, 13.05, 28.8], [2.43, 10.15, 28.79], [3.62, 11.85, 27.33]], "largest_force_eV_per_A": 0.045}, "notes_on_the_results": {"warnings": ["AcBr₃'s bare levels, and so the dipole, are those of its partly filled plane, and may be far from a real surface's. So may the line-up, where the crystals hardly bond.", "In the slab of BaTiF₆, the elements' potentials have shifted from the bulk's by amounts that differ by 0.38 eV, and their mean places its edges.", "The joined cell has rearranged, moving an atom of F in BaTiF₆ by 1.3 Å, and another search could end elsewhere."]}, "run_times": ["structure search with the learned potential PET-MAD and D3 (136 atoms): 510 s on 16 vCPUs (AMD EPYC).", "r²SCAN+rVV10 potentials and edges of a bulk crystal in our DFT code (8 atoms): 7 s on 16 vCPUs (Intel Xeon).", "HSE06 band edges of a bulk crystal in our DFT code (8 atoms): 58 s on 16 vCPUs (AMD EPYC).", "r²SCAN+rVV10 potentials and edges of a bulk crystal in our DFT code (8 atoms): 5 s on 16 vCPUs (AMD EPYC).", "HSE06 band edges of a bulk crystal in our DFT code (8 atoms): 7 s on 16 vCPUs (AMD EPYC).", "r²SCAN+rVV10 relaxation of a slab in our DFT code, 3 runs (40 to 136 atoms): 122 to 4,402 s each on 16 vCPUs (AMD EPYC, Intel Xeon).", "r²SCAN+rVV10 single point of a slab in our DFT code, 2 runs (40 to 136 atoms): 63 to 2,910 s each on 16 vCPUs (AMD EPYC, Intel Xeon).", "r²SCAN+rVV10 relaxation of a slab in our DFT code (96 atoms): 146 s on 16 vCPUs (Intel Xeon).", "r²SCAN+rVV10 single point of a slab in our DFT code (96 atoms): 118 s on 16 vCPUs (Intel Xeon)."]}